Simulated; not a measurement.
{"material": "F-43m GaAs(110) on P-1 Te₃SeO₈(001)", "family": "junctions of semiconductors and insulators", "design": {"substrate": "Te3SeO8", "film": "GaAs", "fit": 1}, "method": "One abrupt interface between two stoichiometric slabs in vacuum, at 0 K, with the film strained to the substrate. Each crystal was relaxed beforehand in r²SCAN+rVV10 in VASP. The learned potential PET-MAD ranked its faces and endings, and with D3 chose the arrangement, and but for a ferromagnet set the film's thinning and inner displacements and each slab's far face, which DFT holds as they are. r²SCAN+rVV10 in our DFT code (PAW, 480 eV, dipole correction) relaxed up to 6 Å on each side of the interface, and the same atoms of each slab alone, for up to three pairs of endings. The values are those of the pair with the highest work of separation less what its two cuts cost in the potential. Band edges are those of the unstrained bulk crystals in HSE06, plus any spin–orbit shift from r²SCAN in VASP, lined up by the atoms' potentials in each slab's middle, and followed to the interface along any field there.", "check_against_measurements": {"summary": "The valence offsets were compared with published measurements on 103 pairs, whatever face was measured, and the conduction offsets on 40, many of them derived from measured gaps. They were 0.91 and 0.93 eV off (root mean square). Half of the valence offsets were within 0.38 eV, but 19 missed by over 1 eV, and the worst by 3.9 eV. Sorted afterwards, those with a face that is said to be made neutral by a partly filled plane, or with a warning of a field, did no better than predicting no change, and those with a gap of over 6 eV were about 1.2 eV off. The work and the dipole are unchecked. About a fifth of the library was added after this comparison: most of its magnets, ordered alloys and semimetals, every crystal of over 24 atoms, and those with Pr, Nd or a noble gas.", "properties": {"valence offset": {"bar": "missed, with a mean error in a change of 0.92 eV, against a bar of 0.35 and 1.76 for predicting no change", "least_change_taken_as_resolved": "0.95 eV"}, "conduction offset": {"bar": "missed, with a mean error in a change of 0.70 eV, against a bar of 0.35 and 1.42 for predicting no change", "least_change_taken_as_resolved": "0.95 eV"}}}, "known_limit": "Our DFT code often warns that a k-mesh, which is shifted off Γ, lacks the crystal's symmetry. For 107 bulk crystals with that warning, the HSE06 gaps were within 0.1 eV of VASP's. Its effect on the slabs is untested.", "warnings": ["Nothing tests whether the two crystals would react, or whether this interface could be grown. Other faces, endings or oxygen contents can give very different values."], "caution": "Some of these results are doubtful; see the notes after them.", "substrate": {"formula": "Te3SeO8", "space_group": "P-1", "lattice_lengths_A": [4.82, 6.884, 11.48], "face": "(001)", "cells_in_the_ending": 1, "outer_planes_before_relaxing": "SeO, O at 0.8 Å, TeO₂ at 1.5 Å, TeO₂ at 2.8 Å", "hse06_gap_eV": 3.92, "spin_orbit_coupling_included": true, "bare_ionisation_energy_eV": 6.85, "bare_electron_affinity_eV": 2.93}, "film": {"formula": "GaAs", "space_group": "F-43m", "lattice_lengths_A": [5.65, 5.65, 5.65], "face": "(110)", "cells_in_the_ending": 1, "outer_planes_before_relaxing": "GaAs, GaAs at 2.0 Å", "hse06_gap_eV": 1.31, "spin_orbit_coupling_included": true, "bare_ionisation_energy_eV": 5.22, "bare_electron_affinity_eV": 3.91}, "fit": "4 cells of GaAs(110) on 3 of Te₃SeO₈(001), with [1-12] along [1-10], in 93.4 Å² and 240 atoms; the film is strained by +4.5% and −1.0% in the plane and −0.9% along its normal", "values": {"valence_offset_eV": 2.02, "conduction_offset_eV": -0.6, "work_of_separation_J_per_m2": 0.31, "shortest_distance_across_A": 1.93, "interface_dipole_eV": 0.38, "alignment": "straddling (type I), with the lower conduction edge in GaAs and the higher valence edge in GaAs"}, "standard_errors": {}, "definitions": {"valence_offset_eV": "The film's valence edge less the substrate's.", "conduction_offset_eV": "The film's conduction edge less the substrate's.", "work_of_separation_J_per_m2": "The energy to part the interface into two relaxed slabs, with the film still strained.", "shortest_distance_across_A": "The shortest distance between an atom of the substrate and one of the film.", "interface_dipole_eV": "How far joining raises the film's levels against the substrate's, from where a common vacuum level puts them."}, "search": ["the learned potential PET-MAD, with D3's dispersion, relaxed 32 placings, and has a work of separation of 0.26 J/m² for this one", "Te₃SeO₈ ends, before relaxing and in one cell of its face, in SeO, O at 0.8 Å, TeO₂ at 1.5 Å, TeO₂ at 2.8 Å", "GaAs ends, before relaxing and in one cell of its face, in GaAs, GaAs at 2.0 Å"], "other_endings": [], "bonding": "shortest distance across 1.93 Å (Ga–O, the film's atom first); contacts within 1.17 times their covalent radii and 0.7 Å of both atoms' shortest: Ga–O 2.1 per nm² at 1.93–1.95 Å, As–Se 1.1 per nm² at 2.55 Å", "structure": {"cell_A": [[-2.445, 6.462, 0.0], [-12.014, -6.462, 0.0], [0.0, 0.0, 60.48]], "symbols": "O Se O Te O O Te O O Te O O O O Te O O Te O O Te O Se O O Se O Te O O Te O O Te O O O O Te O O Te O O Te O Se O O Se O Te O O Te O O Te O O O O Te O O Te O O Te O Se O O Se O Te O O Te O O Te O O O O Te O O Te O O Te O Se O O Se O Te O O Te O O Te O O O O Te O O Te O O Te O Se O O Se O Te O O Te O O Te O O O O Te O O Te O O Te O Se O Ga As Ga As Ga As Ga As Ga As Ga As Ga As Ga As Ga As Ga As Ga As Ga As Ga As Ga As Ga As Ga As Ga As Ga As Ga As Ga As Ga As Ga As Ga As Ga As Ga As Ga As Ga As Ga As Ga As Ga As Ga As Ga As Ga As Ga As Ga As Ga As Ga As Ga As Ga As Ga As Ga As Ga As Ga As Ga As Ga As Ga As Ga As Ga As", "substrate_atoms": 144, "positions_from_the_learned_potential_A": [[-7.84, 0.98, 7.75], [-6.61, 2.13, 8.02], [-7.49, 3.5, 8.58], [-4.06, -0.38, 9.11], [-4.91, 5.04, 9.15], [-5.84, 1.57, 9.43], [-3.92, 3.76, 10.4], [-8.36, 0.81, 10.55], [-5.01, -1.3, 10.66], [-6.82, 1.0, 11.76], [-7.3, 2.85, 11.8], [-4.78, 4.71, 11.97], [-7.95, 0.48, 13.22], [-5.4, 2.31, 13.35], [-5.91, 4.14, 13.43], [-5.28, 0.02, 14.51], [-4.37, 4.36, 14.61], [-8.82, 1.39, 14.78], [-6.88, 3.56, 15.74], [-7.82, 0.09, 15.99], [-3.85, 5.53, 16.04], [-5.25, 1.63, 16.62], [-6.14, 3.0, 17.17], [-4.89, 4.16, 17.42], [-2.83, 5.75, 18.93], [-8.77, 0.44, 19.17], [-4.85, 1.82, 19.72], [-3.87, 4.38, 20.3], [-7.09, 3.36, 20.35], [-3.22, -0.11, 20.6], [-6.1, 2.06, 21.56], [-3.35, 5.55, 21.73], [-4.81, 3.43, 21.83], [-4.19, -0.69, 22.92], [-4.7, 1.14, 22.99], [-6.97, 2.97, 23.12], [-2.97, 5.25, 24.38], [-7.59, 0.55, 24.58], [-8.07, 2.41, 24.59], [-5.13, 4.93, 25.81], [-6.48, 2.69, 25.68], [-1.37, -0.14, 25.93], [-4.27, 2.13, 26.69], [-5.24, -1.79, 27.15], [-5.99, 3.74, 27.23], [-2.36, 0.6, 27.74], [-8.18, 1.11, 28.39], [-6.69, 1.93, 28.32], [-3.02, 0.98, 7.75], [-1.79, 2.13, 8.02], [-2.67, 3.5, 8.58], [-13.7, -0.38, 9.11], [-12.1, -1.42, 9.15], [-1.02, 1.57, 9.43], [-11.11, -2.7, 10.4], [-3.54, 0.81, 10.55], [-2.64, 5.16, 10.66], [-2.0, 1.0, 11.76], [-2.48, 2.85, 11.8], [-11.97, -1.75, 11.97], [-3.13, 0.48, 13.22], [-12.6, -4.15, 13.35], [-13.1, -2.32, 13.43], [-0.46, 0.02, 14.51], [-11.56, -2.11, 14.61], [-4.0, 1.39, 14.78], [-2.06, 3.56, 15.74], [-3.0, 0.09, 15.99], [-11.05, -0.93, 16.04], [-12.44, -4.83, 16.62], [-1.32, 3.0, 17.17], [-12.09, -2.3, 17.42], [-10.02, -0.71, 18.93], [-3.95, 0.44, 19.17], [-12.05, -4.64, 19.72], [-11.06, -2.08, 20.3], [-2.27, 3.36, 20.35], [-12.86, -0.11, 20.6], [-1.28, 2.06, 21.56], [-10.55, -0.91, 21.73], [-12.01, -3.03, 21.83], [-13.83, -0.69, 22.92], [-11.89, -5.32, 22.99], [-2.15, 2.97, 23.12], [-10.14, -1.23, 24.39], [-2.82, 0.68, 24.6], [-3.32, 2.54, 24.58], [-12.23, -1.68, 25.7], [-1.76, 2.78, 25.8], [-10.97, -0.2, 25.95], [-11.42, -4.41, 27.21], [-2.82, 5.01, 27.22], [-13.24, -2.45, 27.17], [-12.31, -0.06, 27.67], [-3.99, 1.08, 28.04], [-3.87, 2.36, 29.15], [-10.22, -5.48, 7.75], [-8.98, -4.33, 8.02], [-9.87, -2.97, 8.58], [-8.88, -0.38, 9.11], [-7.28, -1.42, 9.15], [-10.66, 1.57, 9.43], [-6.29, -2.7, 10.4], [-10.73, -5.66, 10.55], [-9.83, -1.3, 10.66], [-11.64, 1.0, 11.76], [-9.68, -3.61, 11.8], [-7.15, -1.75, 11.97], [-12.77, 0.48, 13.22], [-7.78, -4.15, 13.35], [-8.28, -2.32, 13.43], [-10.1, 0.02, 14.51], [-6.74, -2.11, 14.61], [-11.19, -5.07, 14.78], [-9.25, -2.9, 15.74], [-12.64, 0.09, 15.99], [-6.23, -0.93, 16.04], [-10.07, 1.63, 16.62], [-8.52, -3.46, 17.17], [-7.27, -2.3, 17.42], [-5.2, -0.71, 18.93], [-13.59, 0.44, 19.17], [-9.67, 1.82, 19.72], [-6.24, -2.08, 20.3], [-9.47, -3.1, 20.35], [-8.04, -0.11, 20.6], [-8.47, -4.4, 21.56], [-5.73, -0.91, 21.73], [-7.19, -3.03, 21.83], [-9.01, -0.69, 22.92], [-9.52, 1.14, 22.99], [-9.34, -3.5, 23.12], [-5.33, -1.29, 24.36], [-12.44, 0.6, 24.59], [-10.46, -4.0, 24.59], [-7.45, -1.84, 25.6], [-8.99, -3.83, 25.87], [-6.16, -0.42, 25.95], [-9.02, 1.75, 27.08], [-10.02, -1.56, 27.17], [-8.39, -2.5, 27.19], [-7.5, -0.44, 27.64], [-10.8, -5.27, 28.5], [-9.55, -4.21, 29.09], [-4.72, 5.0, 52.07], [-2.56, 5.91, 52.73], [-13.47, -1.22, 50.61], [-3.86, -0.44, 50.53], [-2.6, -1.23, 48.55], [-2.65, 6.01, 48.57], [-13.46, -1.22, 46.58], [-3.84, -0.43, 46.58], [-2.61, -1.22, 44.6], [-2.67, 6.03, 44.6], [-13.46, -1.22, 42.62], [-3.84, -0.43, 42.62], [-2.61, -1.22, 40.64], [-2.67, 6.03, 40.64], [-13.46, -1.22, 38.66], [-3.84, -0.43, 38.66], [-2.61, -1.22, 36.68], [-2.67, 6.03, 36.68], [-13.44, -1.24, 34.72], [-3.82, -0.46, 34.7], [-2.59, -1.29, 32.69], [-2.66, 6.02, 32.74], [-13.07, -1.5, 31.25], [-3.72, -0.63, 30.63], [-7.12, 1.77, 52.07], [-4.95, 2.68, 52.73], [-3.85, 2.01, 50.61], [-8.7, 2.8, 50.53], [-7.43, 2.0, 48.55], [-5.05, 2.78, 48.57], [-3.83, 2.01, 46.58], [-8.68, 2.8, 46.58], [-7.45, 2.01, 44.6], [-5.06, 2.8, 44.6], [-3.83, 2.01, 42.62], [-8.68, 2.8, 42.62], [-7.45, 2.01, 40.64], [-5.06, 2.8, 40.64], [-3.83, 2.01, 38.66], [-8.68, 2.8, 38.66], [-7.45, 2.01, 36.68], [-5.06, 2.8, 36.68], [-3.86, 1.99, 34.68], [-8.66, 2.81, 34.68], [-7.51, 2.08, 32.59], [-5.07, 2.75, 32.67], [-3.52, 1.81, 30.97], [-8.83, 2.86, 30.61], [-9.51, -1.46, 52.07], [-7.35, -0.55, 52.73], [-6.24, -1.22, 50.61], [-11.09, -0.44, 50.53], [-9.83, -1.23, 48.55], [-7.44, -0.45, 48.57], [-6.23, -1.22, 46.58], [-11.07, -0.43, 46.58], [-9.84, -1.22, 44.6], [-7.46, -0.43, 44.6], [-6.23, -1.22, 42.62], [-11.07, -0.43, 42.62], [-9.84, -1.22, 40.64], [-7.46, -0.43, 40.64], [-6.23, -1.22, 38.66], [-11.07, -0.43, 38.66], [-9.84, -1.22, 36.68], [-7.46, -0.43, 36.68], [-6.22, -1.2, 34.7], [-11.06, -0.44, 34.72], [-9.89, -1.22, 32.68], [-7.53, -0.36, 32.75], [-5.94, -1.34, 31.23], [-10.93, -0.59, 30.57], [-11.9, -4.7, 52.07], [-9.74, -3.78, 52.73], [-8.63, -4.45, 50.61], [-1.47, 2.8, 50.53], [-12.22, -4.46, 48.55], [-9.83, -3.68, 48.57], [-8.62, -4.45, 46.58], [-1.45, 2.8, 46.58], [-12.23, -4.45, 44.6], [-9.85, -3.66, 44.6], [-8.62, -4.45, 42.62], [-1.45, 2.8, 42.62], [-12.23, -4.45, 40.64], [-9.85, -3.66, 40.64], [-8.62, -4.45, 38.66], [-1.45, 2.8, 38.66], [-12.23, -4.45, 36.68], [-9.85, -3.66, 36.68], [-8.59, -4.45, 34.69], [-1.46, 2.77, 34.72], [-12.19, -4.45, 32.75], [-9.85, -3.67, 32.76], [-8.65, -4.61, 30.84], [-1.23, 2.65, 30.67]], "relaxed_positions_A": [[-7.84, 0.98, 7.75], [-6.61, 2.13, 8.02], [-7.49, 3.5, 8.58], [-4.06, -0.38, 9.11], [-4.91, 5.04, 9.15], [-5.84, 1.57, 9.43], [-3.92, 3.76, 10.4], [-8.36, 0.81, 10.55], [-5.01, -1.3, 10.66], [-6.82, 1.0, 11.76], [-7.3, 2.85, 11.8], [-4.78, 4.71, 11.97], [-7.95, 0.48, 13.22], [-5.4, 2.31, 13.35], [-5.91, 4.14, 13.43], [-5.28, 0.02, 14.51], [-4.37, 4.36, 14.61], [-8.82, 1.39, 14.78], [-6.88, 3.56, 15.74], [-7.82, 0.09, 15.99], [-3.85, 5.53, 16.04], [-5.25, 1.63, 16.62], [-6.14, 3.0, 17.17], [-4.89, 4.16, 17.42], [-2.83, 5.75, 18.93], [-8.77, 0.44, 19.17], [-4.85, 1.82, 19.72], [-3.87, 4.38, 20.3], [-7.09, 3.36, 20.35], [-3.22, -0.11, 20.6], [-6.1, 2.06, 21.56], [-3.35, 5.55, 21.73], [-4.81, 3.43, 21.83], [-4.19, -0.69, 22.92], [-4.7, 1.14, 22.99], [-6.97, 2.97, 23.12], [-2.96, 5.24, 24.37], [-7.63, 0.55, 24.6], [-8.07, 2.42, 24.57], [-5.11, 4.92, 25.77], [-6.54, 2.69, 25.73], [-1.36, -0.16, 25.89], [-4.27, 2.11, 26.66], [-5.16, -1.73, 27.2], [-5.96, 3.78, 27.21], [-2.4, 0.54, 27.69], [-8.24, 1.41, 28.71], [-6.67, 2.04, 28.44], [-3.02, 0.98, 7.75], [-1.79, 2.13, 8.02], [-2.67, 3.5, 8.58], [-13.7, -0.38, 9.11], [-12.1, -1.42, 9.15], [-1.02, 1.57, 9.43], [-11.11, -2.7, 10.4], [-3.54, 0.81, 10.55], [-2.64, 5.16, 10.66], [-2.0, 1.0, 11.76], [-2.48, 2.85, 11.8], [-11.97, -1.75, 11.97], [-3.13, 0.48, 13.22], [-12.6, -4.15, 13.35], [-13.1, -2.32, 13.43], [-0.46, 0.02, 14.51], [-11.56, -2.11, 14.61], [-4.0, 1.39, 14.78], [-2.06, 3.56, 15.74], [-3.0, 0.09, 15.99], [-11.05, -0.93, 16.04], [-12.44, -4.83, 16.62], [-1.32, 3.0, 17.17], [-12.09, -2.3, 17.42], [-10.02, -0.71, 18.93], [-3.95, 0.44, 19.17], [-12.05, -4.64, 19.72], [-11.06, -2.08, 20.3], [-2.27, 3.36, 20.35], [-12.86, -0.11, 20.6], [-1.28, 2.06, 21.56], [-10.55, -0.91, 21.73], [-12.01, -3.03, 21.83], [-13.83, -0.69, 22.92], [-11.89, -5.32, 22.99], [-2.15, 2.97, 23.12], [-10.12, -1.21, 24.39], [-2.79, 0.68, 24.56], [-3.32, 2.52, 24.56], [-12.25, -1.65, 25.68], [-1.77, 2.78, 25.77], [-10.95, -0.21, 25.96], [-11.45, -4.44, 27.2], [-2.81, 5.01, 27.19], [-13.23, -2.45, 27.13], [-12.3, -0.05, 27.66], [-4.0, 1.08, 28.01], [-3.8, 2.36, 29.12], [-10.22, -5.48, 7.75], [-8.98, -4.33, 8.02], [-9.87, -2.97, 8.58], [-8.88, -0.38, 9.11], [-7.28, -1.42, 9.15], [-10.66, 1.57, 9.43], [-6.29, -2.7, 10.4], [-10.73, -5.66, 10.55], [-9.83, -1.3, 10.66], [-11.64, 1.0, 11.76], [-9.68, -3.61, 11.8], [-7.15, -1.75, 11.97], [-12.77, 0.48, 13.22], [-7.78, -4.15, 13.35], [-8.28, -2.32, 13.43], [-10.1, 0.02, 14.51], [-6.74, -2.11, 14.61], [-11.19, -5.07, 14.78], [-9.25, -2.9, 15.74], [-12.64, 0.09, 15.99], [-6.23, -0.93, 16.04], [-10.07, 1.63, 16.62], [-8.52, -3.46, 17.17], [-7.27, -2.3, 17.42], [-5.2, -0.71, 18.93], [-13.59, 0.44, 19.17], [-9.67, 1.82, 19.72], [-6.24, -2.08, 20.3], [-9.47, -3.1, 20.35], [-8.04, -0.11, 20.6], [-8.47, -4.4, 21.56], [-5.73, -0.91, 21.73], [-7.19, -3.03, 21.83], [-9.01, -0.69, 22.92], [-9.52, 1.14, 22.99], [-9.34, -3.5, 23.12], [-5.28, -1.27, 24.36], [-12.41, 0.6, 24.56], [-10.41, -4.0, 24.62], [-7.37, -1.93, 25.55], [-8.97, -3.82, 25.86], [-6.22, -0.42, 26.01], [-9.13, 1.92, 27.4], [-10.05, -1.58, 27.11], [-8.35, -2.41, 27.2], [-7.52, -0.55, 27.53], [-10.85, -5.31, 28.48], [-9.66, -4.25, 29.15], [-4.7, 4.9, 52.02], [-2.53, 5.82, 52.68], [-13.44, -1.32, 50.57], [-3.83, -0.53, 50.49], [-2.57, -1.32, 48.5], [-2.62, 5.92, 48.52], [-13.43, -1.31, 46.54], [-3.81, -0.53, 46.54], [-2.58, -1.31, 44.56], [-2.64, 5.93, 44.56], [-13.43, -1.31, 42.57], [-3.81, -0.53, 42.57], [-2.58, -1.31, 40.59], [-2.64, 5.93, 40.59], [-13.43, -1.31, 38.61], [-3.81, -0.53, 38.61], [-2.58, -1.31, 36.63], [-2.64, 5.93, 36.63], [-13.42, -1.33, 34.68], [-3.79, -0.54, 34.64], [-2.57, -1.36, 32.66], [-2.65, 5.94, 32.69], [-13.05, -1.57, 31.21], [-3.63, -0.68, 30.56], [-7.09, 1.67, 52.02], [-4.92, 2.59, 52.68], [-3.82, 1.91, 50.57], [-8.67, 2.7, 50.49], [-7.4, 1.91, 48.5], [-5.02, 2.69, 48.52], [-3.8, 1.92, 46.54], [-8.65, 2.7, 46.54], [-7.42, 1.92, 44.56], [-5.03, 2.7, 44.56], [-3.8, 1.92, 42.57], [-8.65, 2.7, 42.57], [-7.42, 1.92, 40.59], [-5.03, 2.7, 40.59], [-3.8, 1.92, 38.61], [-8.65, 2.7, 38.61], [-7.42, 1.92, 36.63], [-5.03, 2.7, 36.63], [-3.84, 1.91, 34.64], [-8.64, 2.72, 34.63], [-7.45, 1.97, 32.59], [-5.03, 2.66, 32.62], [-3.46, 1.77, 30.93], [-8.94, 2.83, 30.71], [-9.48, -1.56, 52.02], [-7.32, -0.65, 52.68], [-6.21, -1.32, 50.57], [-11.06, -0.53, 50.49], [-9.8, -1.32, 48.5], [-7.41, -0.54, 48.52], [-6.2, -1.31, 46.54], [-11.04, -0.53, 46.54], [-9.81, -1.31, 44.56], [-7.43, -0.53, 44.56], [-6.2, -1.31, 42.57], [-11.04, -0.53, 42.57], [-9.81, -1.31, 40.59], [-7.43, -0.53, 40.59], [-6.2, -1.31, 38.61], [-11.04, -0.53, 38.61], [-9.81, -1.31, 36.63], [-7.43, -0.53, 36.63], [-6.18, -1.29, 34.66], [-11.03, -0.53, 34.66], [-9.88, -1.31, 32.63], [-7.5, -0.47, 32.68], [-5.87, -1.31, 31.1], [-10.9, -0.68, 30.52], [-11.87, -4.79, 52.02], [-9.71, -3.88, 52.68], [-8.6, -4.55, 50.57], [-1.44, 2.7, 50.49], [-12.19, -4.55, 48.5], [-9.8, -3.78, 48.52], [-8.59, -4.54, 46.54], [-1.42, 2.7, 46.54], [-12.2, -4.54, 44.56], [-9.82, -3.76, 44.56], [-8.59, -4.54, 42.57], [-1.42, 2.7, 42.57], [-12.2, -4.54, 40.59], [-9.82, -3.76, 40.59], [-8.59, -4.54, 38.61], [-1.42, 2.7, 38.61], [-12.2, -4.54, 36.63], [-9.82, -3.76, 36.63], [-8.57, -4.55, 34.67], [-1.45, 2.68, 34.68], [-12.17, -4.53, 32.73], [-9.84, -3.76, 32.75], [-8.76, -4.75, 30.81], [-1.17, 2.58, 30.64]], "largest_force_eV_per_A": 0.055}, "notes_on_the_results": {"warnings": ["The interface has rearranged, moving an atom of O in Te₃SeO₈ by 1.6 Å. The work includes that, and another search could end elsewhere."]}, "run_times": ["structure search with the learned potential PET-MAD and D3 (240 atoms): 781 s on 16 vCPUs (AMD EPYC).", "r²SCAN+rVV10 potentials and edges of a bulk crystal in our DFT code, 2 runs (2 to 24 atoms): 9 to 10 s each on 16 vCPUs (AMD EPYC, Intel Xeon).", "HSE06 band edges of a bulk crystal in our DFT code, 2 runs (2 to 24 atoms): 11 to 25 s each on 16 vCPUs (AMD EPYC, Intel Xeon).", "r²SCAN+rVV10 relaxation of a slab in our DFT code, 3 runs (96 to 240 atoms): 108 to 1,361 s each on 16 vCPUs (AMD EPYC).", "r²SCAN+rVV10 single point of a slab in our DFT code, 3 runs (96 to 240 atoms): 104 to 582 s each on 16 vCPUs (AMD EPYC, Intel Xeon)."]}